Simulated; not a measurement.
{"film": "amorphous In–Ga oxide (In:Ga = 2:1)", "defect": "one Cl in place of an O", "series": "Cl atoms in place of O in amorphous In–Ga oxide (In:Ga = 2:1), from site to site", "method": "Plane-wave PAW DFT in our DFT code, at the one k-point (¼, ¼, ¼) and at the film's own fixed lattice. r²SCAN found the structures, with the middle of a smooth cutoff at 330 eV in the searches and then at 540 eV. HSE06, DD-PBE0 and HISS are single points at those structures, at 510 eV. DD-PBE0 has 1/ε∞ = 0.259 of exact exchange, by the film's calculated ε∞, and HISS is a double range-separated hybrid. An even number of electrons was relaxed without spin, and then tested for a lower magnetic state in r²SCAN, but not in the hybrids. \"HSE06, relaxed\" is no single point, but has each structure converged again in HSE06. At each charge DFT relaxed starting structures about the site. Where a first round of those gave a form of the wanted sort, with an even number of electrons, a learned potential proposed more. The lowest form of that sort was taken, which needn't be the lowest in the cell. Where hops were searched, it then settled, step by step, into any lower minimum that it reaches with its charge kept, either over less than 0.2 eV or, if that minimum is no hop away, by a way no higher than its lowest hop. The film wasn't annealed about it. At +1 it's the ion Cl⁻ at the chosen O's site, or within 2.5 Å of it. At −1, r²SCAN searched for a form that traps two further electrons on metals, of which one lies within 4.2 Å of that site or of the ion. Where there is none, or the level (+1/−1) lies over the conduction edge, it's a shallow donor as far as this search shows, and any such trap is at most metastable. Its starts had the ion at or beside its site, so that form and level are for an ion that has had no time to diffuse away. Parting into a neutral vacancy and a distant ion is often lower, and is estimated apart, where both were calculated. That adds the vacancy's formation energy to that of the added ion that is its cell's lowest in r²SCAN, with no interaction or barrier. Charge 0 wasn't searched, since all three traps of one electron that we tested gave it to the band in a larger cell. A hop moves the defect by over 1.5 Å, or changes which anions are bonded to each other. It keeps its charge all the way, and in r²SCAN has a barrier back of at least 0.15 eV. Ways on which the charge leaves for a band weren't aimed at, and don't count. A move of under 2.5 Å counts only if the ion both loses a metal and gains one. Changing places with an O was hardly searched. A hop may only cross the void that it's in, and leaving that can take several times as much, so the lowest doesn't show how mobile it is. Its hops were aimed at places between the film's atoms. Most leave its own site vacant, though an O may move in. Those by way of a second vacancy, which may be far lower, weren't searched. A hop's barrier is r²SCAN's highest saddle over the start, with no zero-point energy or correction for images. Where it has several, those within 0.1 eV of that one were tested too, and some lower ones, as where its prefactor is large. Its rate adds the waiting time over any of them that lengthens the wait by a quarter or more in some method. An untested one may still be the slowest. A rate is along that one way, and counts no time in any minimum but the start. A hop's end may fall further. A single hop may be undone, so these aren't the activation energies of diffusion. Climbing-image nudged elastic bands (NEBs) ran towards the likeliest neighbouring minima. A saddle was sought at each hump, and any that converged was relaxed down both sides, until saddles, or NEBs with no hump, joined the two ends, or a few rounds had run. The lowest hops found are given, with each sort of end in turn. Rates are from harmonic transition-state theory with quantum modes and no thermal expansion, times Skodje and Truhlar's tunnelling factor for a parabolic barrier. A prefactor is one saddle's rate divided by exp(−barrier/kT), so it includes the zero-point energy, which the barrier leaves out. Every method's rate has r²SCAN's prefactor, in which any other mode within 15 cm⁻¹ of zero counts as 15. The modes are the whole cell's, at the lower cutoff. Structures and charges are r²SCAN's. A way that was still unjoined after a few rounds of NEBs was dropped, unless those put it under every joined hop, in which case more were run. In, Ga and Zn count as bonded to O, F or N within 2.65, 2.35 and 2.5 Å, and to Cl within 0.35 more. Two anions are bonded within 2.1 Å, or 2.3 with Cl. A metal's count of O leaves out an added O₂. Its bond to O is broken or made if it passes that length by 0.15 Å on both sides.", "film's_making": "The film is modelled by 8 cubic, periodic and stoichiometric cells of 180 atoms, with no surface and no hydrogen of their own. A learned potential cooled each from a melt, at 10 K/ps from 1,900 to 700 K, at no pressure. r²SCAN relaxed the cells to zero pressure, though a cube keeps a shear stress of about 1 GPa, and aged them: it put a vacancy (neutral, and +2) or a proton at each O, or a hydride beside each metal atom, relaxed, undid that and relaxed again, and kept any form that was over 0.04 eV lower with no O–O or metal–metal bond. A wider search can still find lower ones. A sputtered or ALD film isn't made so, and its structure may differ.", "known_errors": "At 14 sites of seven such defects in two compositions, r²SCAN's search was repeated with about twice the starts and paths. Two, of F and Cl in an O's place, found lower starts and hadn't ended. Of the others' 14 lowest barriers, eight stayed within 0.05 eV, and six fell, by 3 to 23%, so a lower hop is often missed. Converged again in cells four times as large, in r²SCAN at the lower cutoff, 13 barriers moved by 0.06 eV (root mean square; 4% of their mean), and one of them by about 20%. Another, which moves 26 atoms, didn't converge there. At the same structures, 94 r²SCAN barriers, none of them O₂'s, differed in VASP by 0.05 eV (root mean square; 4% of their mean), and the oxide ion's by 9%. Against the RPA at the same structures, 131 barriers of F, Cl, N₂ and the oxide ion differed by 8% in r²SCAN, 4% in HSE06, 5% in DD-PBE0 and 14% in HISS (root mean squares, over their mean of 1.3 eV). These defects' prefactors weren't tested, and nor was the harmonic approximation.", "lab_check": "We know of no measured barrier or rate that is surely this defect's, so these values are unchecked.", "cell": {"atoms": "In48 Ga24 O108", "side_Å": 13.2, "film's_density_g/cm³": 6.44}, "site": "cell 5, site 160 (InGa2), an O that was chosen at random, apart from its cell's others", "charges": [{"charge": "+1", "start": {"it_is": "a chloride ion", "its_anions": [{"atom": "Cl", "its_metals_(and_how_many_O_each_has)": "Ga at 2.29 Å (4 O), Ga at 2.31 Å (4 O)", "Bader_charge_e": -0.63}]}, "search": "18 relaxations at neighbouring places, 17 NEBs and 21 saddles, some of which may be the same", "hops": [{"hop": "Cl moves to another place", "its_move_Å": 3.32, "its_metals": {"kept": "none", "lost": "Ga2", "gained": "In3"}, "from_its_site_at_the_start_and_the_end_Å": [0.8, 3.0], "an_O_ends_within_1_Å_of_where_it_was": false, "saddles_on_the_way": 1, "film's_change": {"furthest_move": "Cl by 3.32 Å", "move_over_0.5_Å": "1 Cl, 6 O and 1 In", "bonds_broken": "6 In–O and 2 Ga–O", "bonds_made": "4 In–O and 2 Ga–O"}, "saddle": {"its_unstable_mode_moves_most": "Cl", "its_anions": [{"atom": "Cl", "its_metals_(and_how_many_O_each_has)": "In at 2.51 Å (5 O), Ga at 2.55 Å (4 O), In at 2.86 Å (5 O)", "Bader_charge_e": -0.68}], "atoms_within_3.5_Å_of_the_moving_Cl_xyz": "Cl 0.00 0.00 0.00; In 1.77 -0.65 -1.66; Ga -1.55 -1.19 1.64; O -0.91 0.25 2.68; In -1.71 1.82 1.40; O -2.78 -0.03 0.88; O 2.93 0.69 -0.20; O 0.20 -1.83 -2.47; O -2.02 -2.58 0.26; O 1.41 1.03 -2.87", "imaginary_wavenumber_cm⁻¹": 64}, "end": {"it_is": "a chloride ion", "its_anions": [{"atom": "Cl", "its_metals_(and_how_many_O_each_has)": "In at 2.60 Å (5 O), In at 2.68 Å (5 O), In at 2.93 Å (5 O)", "Bader_charge_e": -0.69}]}, "end_over_the_start_eV": {"r²SCAN": 1.12, "HSE06": 1.18, "DD-PBE0": 1.18, "HISS": 1.29, "HSE06, relaxed": 1.15}, "barrier_eV": {"r²SCAN": 1.32, "HSE06": 1.35, "DD-PBE0": 1.36, "HISS": 1.46, "HSE06, relaxed": 1.34}, "barrier's_range_across_methods": {"eV": 0.14, "percent_of_their_mean": 10}, "zero-point_change_eV": -0.02, "rates": {"100 °C": {"prefactor_THz": 75.0, "log10_of_the_rate_per_second": {"r²SCAN": -4.0, "HSE06": -4.4, "DD-PBE0": -4.4, "HISS": -5.8, "HSE06, relaxed": -4.2}, "range_in_decades": 1.9}, "250 °C": {"prefactor_THz": 74.0, "log10_of_the_rate_per_second": {"r²SCAN": 1.2, "HSE06": 0.8, "DD-PBE0": 0.8, "HISS": -0.2, "HSE06, relaxed": 1.0}, "range_in_decades": 1.3}, "400 °C": {"prefactor_THz": 73.0, "log10_of_the_rate_per_second": {"r²SCAN": 4.0, "HSE06": 3.7, "DD-PBE0": 3.7, "HISS": 2.9, "HSE06, relaxed": 3.8}, "range_in_decades": 1.0}}}], "barriers_of_the_other_hops_that_were_found,_in_r²SCAN_at_the_lower_cutoff_eV": [2.74, 2.8]}], "note_on_the_runs": "A run of rough relaxations has up to four, with the time of all and the steps of the longest.", "run_times": ["rough r²SCAN relaxations of a search, in our DFT code, 5 runs (180 atoms): 832 to 2,002 s each on 4 vCPUs (Intel Xeon).", "rough r²SCAN bands, with their saddles and descents, in our DFT code, 17 runs (180 atoms): 186 to 10,266 s each on 4 vCPUs (AMD EPYC, AMD EPYC 9755, Intel Xeon).", "r²SCAN saddle search and single point, in our DFT code (180 atoms): 474 s on 8 vCPUs (Intel Xeon 6975P-C).", "single points in HSE06, DD-PBE0, HISS, with the search for lower states, in our DFT code, 2 runs (180 atoms): 45 to 50 s each on one H100.", "HSE06 saddle search and single point, in our DFT code (180 atoms): 47 s on one H100.", "r²SCAN relaxation and single point, in our DFT code (180 atoms): 601 s on 8 vCPUs (Intel Xeon).", "HSE06 relaxation and single point, in our DFT code (180 atoms): 26 s on one H100.", "the whole cell's rough r²SCAN force constants, by finite differences, in our DFT code, 2 runs (180 atoms): 235 to 293 s each on one H100."]}